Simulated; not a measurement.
{"formula": "AuZnIn4", "space_group": "P4/mmm", "property": "Bader charges", "method": {"name": "r²SCAN, with Bader's analysis of the density", "program": "our DFT code", "known_error": "In our tests on over 100 crystals, our DFT code's and VASP's mean charges of an element differed by 0.01 e in the median, and by about 0.3 e at most, in perchlorates, where our DFT code's match a calculation with all the electrons."}, "notes": ["A Bader charge is not an oxidation state: in a salt it's usually smaller, and in an alloy it also counts how the atoms share the space.", "Our own script averages the atoms' charges, and gives any maximum of the density on a bond between two like atoms of a non-metal or metalloid to those atoms.", "Electrons between the atoms, as in an electride, count as an atom's unless the density has a maximum there.", "The values leave out spin–orbit coupling."], "structure": {"cell": {"a": 4.616, "c": 6.611}, "sites": [["Au", "1a", 0, 0, 0], ["Zn", "1d", 0.5, 0.5, 0.5], ["In", "4i", 0, 0.5, 0.2525]], "relaxed_in": "r²SCAN", "starting_structure": "a guess, made by putting other elements into another crystal's structure, and relaxing or resizing it with learned potentials"}, "values": {"mean_charges_e": {"Au": -1.08, "Zn": -0.3, "In": 0.34}, "mean_basin_volumes_Å3": {"Au": 26.3, "Zn": 18.7, "In": 24.0}}, "ground_state": {"method": "r²SCAN", "program": "our DFT code", "energy_above_hull_meV_per_atom": 0, "magnetic_order": "none"}, "run_times": {"this_property": ["Our DFT code, r²SCAN single point with Bader charges (6 atoms, 640 k-points): 19 s on 4 vCPUs (AMD EPYC)."]}}